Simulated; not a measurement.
{"material": "amorphous Al₃₆Si₃₆Ta₂₈ oxide", "family": "silicate, aluminate and oxynitride glasses", "design": {"Al": 36, "Mg": 0, "Sr": 0, "La": 0, "Y": 0, "Sc": 0, "Ta": 28, "Ti": 0, "nitrogen": 0}, "nominal_atomic_percent": {"Al": 12.16, "Si": 12.16, "Ta": 9.46, "O": 66.22}, "method": "One small cell of this glass, which a learned potential quenched from the melt. r²SCAN in the DFT code relaxed the atoms without spin, in a cell whose volume the potential had set, and HSE06 was run on the result. A gap lies between a cell's highest filled and lowest empty levels at Γ, so tail and defect states count. The formation energy is from the elements' crystals and O₂ and N₂ molecules, with no correction. The quench is many orders of magnitude faster than any real melt's, and the glass has no hydrogen or pores, so a deposited film may be denser or lighter. This composition may crystallise or unmix when it is really melted.", "check_against_measurements": "None of these values has been checked against measurements.", "atoms_in_the_cell": {"Al": 10, "O": 55, "Si": 10, "Ta": 8}, "shows_crystalline_order": false, "formation_energy_ev_per_atom": -2.975, "r2scan_gap_ev": 3.748, "hse06_gap_ev": 4.909, "relaxation": {"converged": true, "steps": 9, "energy_change_ev": -0.259, "largest_force_left_ev_per_angstrom": 0.027}, "structure_from_the_learned_potential": {"cubic_cell_side_angstrom": 10.683, "positions_angstrom": {"Al": [[6.046, 5.203, 5.662], [8.794, 8.136, 2.573], [8.234, 1.226, 8.878], [0.195, 9.83, 2.082], [1.481, 2.569, 7.373], [4.132, 1.758, 8.958], [7.955, 0.14, 1.081], [2.854, 9.939, 7.987], [1.103, 7.45, 3.867], [3.704, 1.277, 5.984]], "O": [[6.623, 10.454, 2.093], [7.404, 5.954, 8.442], [7.663, 2.528, 4.861], [6.077, 6.747, 6.38], [2.736, 1.566, 4.544], [3.072, 2.223, 10.253], [0.216, 3.227, 0.916], [1.632, 0.173, 8.925], [3.353, 3.604, 2.925], [9.81, 4.914, 10.157], [10.588, 7.999, 2.671], [2.61, 7.14, 2.732], [4.355, 9.029, 2.289], [4.892, 5.931, 2.179], [3.201, 2.115, 7.492], [9.638, 0.186, 8.918], [2.878, 10.423, 6.326], [4.427, 5.21, 4.964], [4.728, 10.593, 0.313], [4.471, 1.118, 2.655], [7.286, 0.044, 10.001], [1.64, 5.718, 4.325], [1.598, 3.93, 6.273], [5.513, 2.78, 9.084], [7.718, 7.046, 1.715], [0.902, 3.347, 8.913], [9.116, 9.629, 1.596], [1.878, 9.547, 1.769], [10.449, 5.348, 7.554], [10.481, 7.035, 5.259], [0.467, 8.617, 9.775], [8.604, 1.721, 0.89], [5.801, 8.05, 0.054], [5.367, 1.634, 5.817], [2.851, 7.733, 0.215], [7.308, 4.665, 0.368], [8.635, 3.802, 2.555], [4.434, 10.64, 8.56], [1.394, 6.088, 9.434], [0.691, 1.319, 6.431], [10.161, 9.559, 5.943], [8.518, 7.754, 6.875], [0.337, 0.28, 0.394], [9.682, 4.183, 4.875], [1.738, 8.843, 4.693], [7.528, 1.417, 7.316], [8.416, 8.354, 4.258], [7.177, 5.026, 4.372], [8.168, 2.963, 9.42], [2.646, 8.271, 8.37], [5.341, 5.437, 9.986], [6.474, 3.866, 6.843], [6.449, 8.569, 8.219], [0.252, 0.199, 3.527], [2.013, 1.656, 1.986]], "Si": [[8.242, 3.869, 4.122], [7.103, 7.25, 7.481], [1.828, 7.649, 9.614], [5.039, 10.478, 1.914], [3.163, 1.968, 3.051], [6.763, 2.303, 6.228], [2.955, 8.4, 1.71], [0.295, 4.92, 9.06], [9.321, 8.221, 5.566], [0.258, 10.233, 9.571]], "Ta": [[5.775, 9.598, 9.659], [8.966, 3.545, 0.684], [6.186, 6.313, 0.858], [6.637, 4.283, 9.138], [3.488, 5.393, 3.437], [0.316, 5.126, 5.742], [1.394, 1.948, 0.269], [0.974, 10.525, 5.214]]}}, "structure_relaxed_by_dft": {"cubic_cell_side_angstrom": 10.683, "positions_angstrom": {"Al": [[6.088, 5.238, 5.627], [8.78, 8.083, 2.604], [8.233, 1.214, 8.843], [0.156, 9.788, 2.112], [1.477, 2.614, 7.327], [4.151, 1.855, 8.919], [7.934, 0.121, 1.123], [2.851, 10.017, 8.041], [1.115, 7.468, 3.889], [3.688, 1.255, 5.974]], "O": [[6.594, 10.423, 2.11], [7.448, 5.961, 8.43], [7.652, 2.54, 4.829], [6.101, 6.765, 6.376], [2.705, 1.507, 4.515], [3.107, 2.28, 10.235], [0.216, 3.076, 0.779], [1.632, 0.243, 9.085], [3.306, 3.579, 2.93], [9.841, 4.923, 10.189], [10.576, 7.96, 2.682], [2.621, 7.145, 2.756], [4.332, 9.019, 2.322], [4.861, 5.879, 2.123], [3.201, 2.161, 7.46], [9.646, 0.18, 8.911], [2.835, 10.441, 6.373], [4.46, 5.234, 4.885], [4.687, 10.516, 0.322], [4.468, 1.107, 2.641], [7.261, 0.035, 10.008], [1.653, 5.718, 4.315], [1.605, 3.967, 6.217], [5.571, 2.8, 9.081], [7.662, 6.999, 1.757], [0.921, 3.379, 8.866], [9.07, 9.581, 1.624], [1.847, 9.525, 1.799], [10.427, 5.341, 7.561], [10.518, 7.072, 5.282], [0.479, 8.614, 9.766], [8.535, 1.721, 0.951], [5.825, 8.051, 0.06], [5.344, 1.655, 5.789], [2.85, 7.726, 0.248], [7.32, 4.654, 0.373], [8.727, 3.841, 2.549], [4.452, 0.029, 8.565], [1.407, 6.111, 9.405], [0.688, 1.346, 6.445], [10.153, 9.585, 5.969], [8.545, 7.766, 6.901], [0.261, 0.231, 0.447], [9.672, 4.19, 4.916], [1.721, 8.896, 4.677], [7.512, 1.419, 7.295], [8.41, 8.326, 4.286], [7.214, 5.057, 4.331], [8.236, 2.947, 9.436], [2.697, 8.347, 8.438], [5.391, 5.43, 9.934], [6.489, 3.89, 6.816], [6.46, 8.553, 8.243], [0.173, 0.177, 3.544], [2.022, 1.6, 1.931]], "Si": [[8.26, 3.875, 4.11], [7.129, 7.256, 7.478], [1.855, 7.66, 9.631], [5.019, 10.443, 1.915], [3.151, 1.937, 3.034], [6.753, 2.312, 6.198], [2.938, 8.401, 1.736], [0.305, 4.93, 9.063], [9.333, 8.237, 5.583], [0.227, 10.213, 9.622]], "Ta": [[5.752, 9.61, 9.646], [8.994, 3.514, 0.677], [6.18, 6.308, 0.842], [6.694, 4.298, 9.111], [3.456, 5.384, 3.412], [0.301, 5.157, 5.76], [1.442, 1.824, 0.199], [0.937, 10.541, 5.208]]}}, "run_times": ["a learned potential's quench at 7 K/ps in LAMMPS, 4 melts to a run, 4 runs (397 to 400 atoms): 4,213 to 4,289 s each on 4 vCPUs (AMD EPYC).", "a learned potential's quench of 6 small cells in LAMMPS (83 atoms): 212 s on 4 vCPUs (AMD EPYC).", "r²SCAN relaxation, 6 runs (83 atoms): 46 to 115 s each on 16 vCPUs (AMD EPYC, Intel Xeon).", "r²SCAN single point, 6 runs (83 atoms): 7 to 28 s each on 16 vCPUs (AMD EPYC, Intel Xeon).", "HSE06 single point, 6 runs (83 atoms): 36 to 131 s each on 16 vCPUs (AMD EPYC, Intel Xeon)."]}